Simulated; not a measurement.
{"reaction": "Ta(CH3)3Cl2 + SiH3 → Ta(CH3)3Cl + SiH3Cl", "what": "Abstraction in the gas: SiH3 takes Cl from Ta.", "about": "One reaction of two uncharged molecules in the gas. The first is a precursor for atomic layer or chemical vapour deposition, a fragment of one or the product of its earlier exchanges, and the other a co-reactant, etchant, by-product or radical that it may meet. Such reactions run where doses overlap, and are only analogues of those on a surface. The reaction was listed by rule, so the same pair may react faster in another way, and its molecules may never have been made. Each is taken as a monomer, though some, such as BH3 and many of Al's, dimerise. Formulas show which atoms are joined, and no multiple bonds.", "method": {"program": "PySCF 2.15.1, in Gaussian basis sets with density fitting. Elements beyond Kr have scalar-relativistic core potentials, and lighter ones no relativity.", "search": "The learned potential OrbMol-v2 searched each molecule's shapes, conformers and spins. It sought the path from random guesses with the bonds half made, and by drawing the free molecules together, and followed each saddle down on both sides. Isomers of one complex are taken to interconvert freely.", "structures": "The lowest few forms of each molecule and the lowest path's saddles were relaxed in ωB97X-D3(BJ), in def2-TZVP with def2-SVP on C and H. So were that path's intermediates, and the reactants' complex and the deepest one where the potential binds them by over 34 kJ/mol, in one whole spin. That functional also gave the harmonic vibrations (by finite differences), the dipoles, the Mayer bond orders and the Hirshfeld charges, whose free atoms are spherical, spin-restricted Hartree–Fock ones.", "energies": "Single points on those structures in def2-TZVPD, with no counterpoise correction. ωB97M-V is the main method, and each molecule has the spin that is lowest in it. Open shells are unrestricted, and so is a singlet saddle, pair's complex or molecule with a partly filled d shell, where ωB97X-D3(BJ) finds that lower. Those states were tested for stability only in that functional, from which the others start. The d⁰ molecules of Cr, Ru and Os were tested too, unless a doubt says otherwise, but are taken as open shells only where all four functionals prefer that by 8 kJ/mol or more, since exact exchange favours it. Other singlet molecules are restricted and untested. r²SCAN has no exact exchange, and usually puts barriers too low. Spin–orbit coupling is left out, but for the levels of free O, OH and halogen atoms, which are from separate first-order PBE0 runs in our DFT code.", "CCSD(T)": "On restricted Hartree–Fock orbitals with a frozen core, in def2-TZVPP, plus MP2's change on going to def2-QZVPP. It isn't extrapolated to a complete basis. Transition metals' outer s and p shells, and the d shells of Ga to Br and In to I, are correlated in these valence bases with no counterpoise correction, which overbinds their saddles and complexes (by up to 26 kJ/mol, or 39%, in a few tests in MP2).", "thermal_terms": "Ideal gases at 1 bar, of rigid rotors with unscaled harmonic vibrations, each in one conformer. The entropy of modes under about 100 cm⁻¹ is damped by Grimme's formula. All the methods share these terms.", "rates": "Transition-state theory from the free reactants over each saddle, with Eckart's tunnelling. That is in series with their meeting, as hard spheres 5 Å across, and with the products' parting, by detailed balance with such a meeting (or for a single product, with its falling apart at kT/h). They're forward rates, in the limit of high pressure, with any complex in a steady state. An error of 10 kJ/mol changes one eightfold at 300 °C. The shared entropies' error can be tenfold too, and isn't in the spread."}, "known_errors": ["Against measurements on small molecules, ωB97M-V missed three of our five marks. Its reaction enthalpies are off by 7 kJ/mol on average (8%) in 27 cases with no transition metal, which passed, and by 20 (24%) in 14 with one, which missed. Its 16 rates of abstraction are off threefold on average, which passed. Its 12 other rates are off twentyfold, and their changes between like cases by 106%, which missed. The worst are its only two of transition metals: Ti(NMe2)4 with NH3 is ten million times too slow, for no known reason, and Fe(CO)4 with H2, which changes spin, 20,000 times too fast. Its 20 activation energies are off by 7 kJ/mol (42%), which missed. In that order CCSD(T), which lacks that Ti case, is off by 6%, 16%, elevenfold, eightfold and 21%. Four more cases have no calculated rate. Nearly all the rates are of silanes and germanes, and none is of Mo, W, Ru, Rh or Ir, nor of an exchange between centres, a silylation, an addition to an oxo or a transfer of O.", "In 47 random cases with a rate, most of them small, a separate search from other random starts gave one over ten times higher in 1 (2%), by 300,000 times, and over ten times lower in 2.", "DFT refines only the potential's lowest saddle for a stage, unless that fails. "], "molecules": {"Ta(CH3)3Cl2": {"spin": "singlet", "reacting_bonds": ["Ta–Cl 2.33 Å, order 1.11"], "charges_e": ["Ta +0.68"], "dipole_D": 0.05, "symmetry_number": 6}, "SiH3": {"spin": "doublet", "dipole_D": 0.01, "symmetry_number": 3}, "Ta(CH3)3Cl": {"spin": "doublet", "charges_e": ["Ta +0.62"], "dipole_D": 1.71, "symmetry_number": 1}, "SiH3Cl": {"spin": "singlet", "reacting_bonds": ["Si–Cl 2.05 Å, order 1.13"], "charges_e": ["Si +0.34"], "dipole_D": 1.34, "symmetry_number": 3}}, "reaction_enthalpy_at_298_K_kJ_mol": {"ωB97M-V": -43.9, "PW6B95-D3(BJ)": -29.7, "PBE0-D3(BJ)": -26.9, "r²SCAN-D4": -13.2, "CCSD(T)": -24.4, "range": "30.7 kJ/mol, 111% of their mean size", "signs": "agree"}, "of_which_zero_point_kJ_mol": 2.1, "reaction_entropy_at_298_K_J_mol_K": 30.9, "ωB97M-V_reaction_free_energy_at_1_bar_kJ_mol": {"100 °C": -55.9, "200 °C": -59.7, "300 °C": -63.6, "400 °C": -67.6}, "paths": [{"whole_spin": "doublet", "tries": 264, "path": "The lowest found. A lower one may exist.", "stages": [{"saddle_between": "an intermediate with both the old and the new bonds and the products' complex, by descents in DFT", "imaginary_mode_cm-1": "99i", "enthalpy_over_the_free_reactants_at_298_K_kJ_mol": {"ωB97M-V": -31.5, "PW6B95-D3(BJ)": -23.2, "PBE0-D3(BJ)": -16.4, "r²SCAN-D4": 0.5, "range": "32.0 kJ/mol, 179% of their mean size", "signs": "too near zero to tell"}, "of_which_zero_point_kJ_mol": 10.5, "entropy_at_298_K_J_mol_K": -150.0, "parting": ["Ta–Cl 2.66 Å, order 0.33"], "forming": ["Si–Cl 2.11 Å, order 0.94"], "other_bonds_between_the_two": ["Ta–Si 3.13 Å, order 0.17"], "charge_on_the_first_reactants_atoms_e": -0.18, "spin_on_them": 0.92, "structure_Å": "Ta 0.00 0.00 0.00; C 2.10 0.54 -0.29; H 2.42 1.29 0.46; H 2.47 0.85 -1.28; H 2.64 -0.40 -0.03; C -1.87 1.11 0.09; H -2.30 1.59 -0.81; H -2.60 0.33 0.41; H -1.84 1.86 0.90; C -0.39 -2.00 -0.68; H -0.93 -2.11 -1.64; H 0.62 -2.44 -0.83; H -0.90 -2.61 0.08; Cl -0.14 0.55 -2.60; Cl 0.20 -0.30 2.29; Si 0.20 2.50 -1.86; H 1.44 2.92 -2.55; H -0.97 3.26 -2.35; H 0.35 2.67 -0.40"}], "lowest_complexes_found": [{"what": "an intermediate with both the old and the new bonds", "enthalpy_over_the_free_reactants_at_298_K_kJ_mol": {"ωB97M-V": -24.8, "PW6B95-D3(BJ)": -31.3, "PBE0-D3(BJ)": -27.6, "r²SCAN-D4": -16.8, "range": "14.5 kJ/mol, 58% of their mean size", "signs": "agree"}, "entropy_at_298_K_J_mol_K": -154.7, "parting": ["Ta–Cl 2.54 Å, order 0.57"], "forming": ["Si–Cl 2.33 Å, order 0.61"], "other_bonds_between_the_two": ["Ta–Si 2.67 Å, order 0.59"], "charge_on_the_first_reactants_atoms_e": -0.05, "spin_on_them": 0.71}]}], "rates": {"°C": [100, 200, 300, 400], "log10_rate_constant_cm3_per_molecule_and_s": {"ωB97M-V": [-10.0, -10.6, -11.0, -11.2], "PW6B95-D3(BJ)": [-11.0, -11.5, -11.7, -11.9], "PBE0-D3(BJ)": [-11.9, -12.2, -12.3, -12.4], "r²SCAN-D4": [-14.3, -14.1, -13.9, -13.7], "range": [4.3, 3.5, 2.9, 2.5]}, "ωB97M-V_log10_chance_per_collision": [-0.6, -1.2, -1.7, -2.0], "ωB97M-V_limited_at_300_°C_by": "a saddle", "ωB97M-V_tunnelling_factor_at_the_highest_saddle": [1.0, 1.0, 1.0, 1.0]}, "doubts": ["An open 5d shell has strong spin–orbit coupling, which is left out, and can move these energies by tens of kJ/mol.", "Some of these results are doubtful; see the notes after them."], "notes_on_the_results": {"doubts": ["In DFT the doublet path stops at an intermediate, and the rest of the way wasn't followed, so a higher saddle may have been missed.", "Its highest saddle lies below the free reactants in electronic energy, where transition-state theory overstates the rate. No barrier was sought on the way into the complex before it."]}, "run_times": ["search over shapes, conformers and spins, with the learned potential OrbMol-v2, 4 runs (4 to 15 atoms): 12 to 43 s each on 4 vCPUs (AMD EPYC).", "ωB97X-D3(BJ) relaxations and vibrations, and single points in four functionals, in PySCF, 2 runs (14 to 15 atoms): 556 to 650 s each on 8 vCPUs (AMD EPYC).", "ωB97X-D3(BJ) relaxations and vibrations, and single points in four functionals, in PySCF, 2 runs (4 to 5 atoms): 22 to 37 s each on 4 vCPUs (AMD EPYC).", "search for a reaction's path, with the learned potential OrbMol-v2, 2 runs (19 atoms): 614 to 1,248 s each on 16 vCPUs (AMD EPYC).", "ωB97X-D3(BJ) saddle search and vibrations, and single points in four functionals, in PySCF (19 atoms): 4,180 s on 8 vCPUs (AMD EPYC).", "ωB97X-D3(BJ) relaxation of a complex, its vibrations, and single points in four functionals, in PySCF (19 atoms): 2,209 s on 8 vCPUs (AMD EPYC).", "CCSD(T) in a triple-zeta basis, and MP2 in that and a quadruple-zeta one, in PySCF, 2 runs (14 to 15 atoms): 2,307 to 5,292 s each on 16 vCPUs (AMD EPYC).", "CCSD(T) in a triple-zeta basis, and MP2 in that and a quadruple-zeta one, in PySCF, 2 runs (4 to 5 atoms): 16 to 24 s each on 4 vCPUs (AMD EPYC)."]}